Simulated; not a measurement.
{"material": "F-43m YNiSb(110) on F-43m SiC(110)", "family": "junctions of semiconductors and insulators", "design": {"substrate": "SiC", "film": "YNiSb", "fit": 1}, "method": "One abrupt interface between two stoichiometric slabs in vacuum, at 0 K, with the film strained to the substrate. Indices are on the axes of each space group's standard setting. Each crystal was relaxed beforehand in r²SCAN+rVV10 in VASP. The learned potential PET-MAD ranked its faces and endings, and with D3 chose the arrangement, and but for magnetic metals and some other magnets set the film's thinning and inner displacements and each slab's far face, which DFT holds as they are. r²SCAN+rVV10 in our DFT code (PAW, 480 eV, dipole correction) relaxed up to 6 Å on each side of the interface, and the same atoms of each slab alone, for up to three pairs of endings. The values are those of the pair with the highest work of separation less the cost of its two cuts, which is the potential's less what the bare slabs gain in DFT. Band edges are those of the unstrained bulk crystals in HSE06, plus any spin–orbit shift from r²SCAN in VASP, lined up by the atoms' potentials in each slab's middle, and followed to the interface along any field there.", "check_against_measurements": {"summary": "The valence offsets were compared with published measurements on 103 pairs, whatever face was measured, and the conduction offsets on 40, many of them derived from measured gaps. They were 0.91 and 0.93 eV off (root mean square). Half of the valence offsets were within 0.38 eV, but 19 missed by over 1 eV, and the worst by 3.9 eV. Sorted afterwards, those with a face that is said to be made neutral by a partly filled plane, or with a warning of a field, did no better than predicting no change, and those with a gap of over 6 eV were about 1.2 eV off. The work and the dipole are unchecked. About a fifth of the library was added after this comparison: most of its magnets, ordered alloys and semimetals, every crystal of over 24 atoms, and those with Pr, Nd or a noble gas.", "properties": {"valence offset": {"bar": "missed, with a mean error in a change of 0.92 eV, against a bar of 0.35 and 1.76 for predicting no change", "least_change_taken_as_resolved": "0.95 eV"}, "conduction offset": {"bar": "missed, with a mean error in a change of 0.70 eV, against a bar of 0.35 and 1.42 for predicting no change", "least_change_taken_as_resolved": "0.95 eV"}}}, "known_limit": "Our DFT code often warns that a k-mesh, which is shifted off Γ, lacks the crystal's symmetry. For 107 bulk crystals with that warning, the HSE06 gaps were within 0.1 eV of VASP's. Its effect on the slabs is untested.", "warnings": ["Nothing tests how far the two crystals would react in time, or whether this interface could be grown. Other faces, endings or oxygen contents can give very different values."], "substrate": {"formula": "SiC", "space_group": "F-43m", "lattice_lengths_A": [4.35, 4.35, 4.35], "face": "(110)", "cells_in_the_ending": 1, "outer_planes_before_relaxing": "SiC, SiC at 1.5 Å", "on_the_relaxed_bare_face": "each element's outermost atom lies at a depth of 0.0 Å for C and 0.2 Å for Si", "hse06_gap_eV": 2.22, "r2scan_rvv10_gap_without_spin_orbit_coupling_eV": 1.68, "spin_orbit_coupling_included": false, "bare_ionisation_energy_eV": 6.72, "bare_electron_affinity_eV": 4.49}, "film": {"formula": "YNiSb", "space_group": "F-43m", "lattice_lengths_A": [6.312, 6.312, 6.312], "face": "(110)", "cells_in_the_ending": 1, "outer_planes_before_relaxing": "YNiSb, YNiSb at 2.2 Å", "on_the_relaxed_bare_face": "each element's outermost atom lies at a depth of 0.0 Å for Sb, 0.1 Å for Y and 0.3 Å for Ni", "note": "The lattice lengths are the unstrained crystal's, and the bare levels the strained film's.", "hse06_gap_eV": 0.4, "r2scan_rvv10_gap_without_spin_orbit_coupling_eV": 0.4, "spin_orbit_coupling_included": true, "bare_ionisation_energy_eV": 3.77, "bare_electron_affinity_eV": 3.37}, "fit": "1 cell of YNiSb(110) on 2 of SiC(110), with [1-10] along [001], in 26.8 Å² and 78 atoms; the film is strained by −2.5% and −2.5% in the plane and +1.8% along its normal", "values": {"valence_offset_eV": 1.46, "conduction_offset_eV": -0.36, "work_of_separation_J_per_m2": 2.62, "shortest_distance_across_A": 1.99, "interface_dipole_eV": -1.49, "alignment": "straddling (type I), with the lower conduction edge in YNiSb and the higher valence edge in YNiSb"}, "standard_errors": {}, "definitions": {"valence_offset_eV": "The film's valence edge less the substrate's.", "conduction_offset_eV": "The film's conduction edge less the substrate's.", "work_of_separation_J_per_m2": "The energy to part the interface into two relaxed slabs, with the film still strained.", "shortest_distance_across_A": "The shortest distance between an atom of the substrate and one of the film.", "interface_dipole_eV": "How far joining raises the film's levels against the substrate's, from where a common vacuum level puts them."}, "search": ["the learned potential PET-MAD, with D3's dispersion, relaxed 32 placings, and has a work of separation of 2.63 J/m² for this one", "SiC ends, before relaxing and in one cell of its face, in SiC, SiC at 1.5 Å", "YNiSb ends, before relaxing and in one cell of its face, in YNiSb, YNiSb at 2.2 Å"], "other_endings": [], "bonding": "shortest distance across 1.99 Å (Ni–C, the film's atom first); contacts within 1.17 times their covalent radii and 0.7 Å of both atoms' shortest: Ni–C 3.7 per nm² at 1.99 Å, Ni–Si 7.5 per nm² at 2.36–2.52 Å, Y–C 3.7 per nm² at 2.46 Å, Sb–Si 3.7 per nm² at 2.89 Å, Y–Si 7.5 per nm² at 2.95–3.02 Å", "structure": {"cell_A": [[0.0, 4.35, 0.0], [-6.152, 0.0, 0.0], [0.0, 0.0, 53.76]], "symbols": "Si C Si C Si C Si C Si C Si C Si C Si C Si C Si C Si C Si C Si C Si C Si C Si C Si C Si C Si C Si C Si C Si C Si C Si C Y Ni Sb Y Ni Sb Y Ni Sb Y Ni Sb Y Ni Sb Y Ni Sb Y Ni Sb Y Ni Sb Y Ni Sb Y Ni Sb", "substrate_atoms": 48, "positions_from_the_learned_potential_A": [[-1.54, 1.95, 7.4], [-3.08, 1.13, 7.17], [-3.08, 0.0, 8.64], [-1.54, 3.29, 8.67], [-1.54, 2.17, 10.24], [-3.08, 1.08, 10.22], [-3.08, 0.0, 11.76], [-1.54, 3.27, 11.76], [-1.54, 2.18, 13.3], [-3.08, 1.09, 13.3], [-3.08, 0.0, 14.84], [-1.54, 3.26, 14.84], [-1.54, 2.18, 16.37], [-3.08, 1.09, 16.37], [-3.08, 0.0, 17.91], [-1.54, 3.26, 17.91], [-1.54, 2.18, 19.45], [-3.08, 1.09, 19.45], [-3.08, 4.35, 20.98], [-1.54, 3.26, 20.99], [-1.55, 2.15, 22.52], [-3.09, 1.09, 22.53], [-3.1, 4.28, 24.01], [-1.55, 3.28, 23.96], [-4.62, 1.95, 7.4], [-0.0, 1.13, 7.17], [-0.0, 0.0, 8.64], [-4.62, 3.29, 8.67], [-4.62, 2.17, 10.24], [-0.0, 1.08, 10.22], [-0.0, 0.0, 11.76], [-4.62, 3.27, 11.76], [-4.61, 2.18, 13.3], [0.0, 1.09, 13.3], [-6.15, 0.0, 14.84], [-4.61, 3.26, 14.84], [-4.61, 2.18, 16.37], [-6.15, 1.09, 16.37], [-6.15, 0.0, 17.91], [-4.61, 3.26, 17.91], [-4.61, 2.17, 19.44], [-0.0, 1.09, 19.45], [-6.15, 4.35, 20.97], [-4.61, 3.26, 20.98], [-4.6, 2.2, 22.53], [-6.14, 1.13, 22.51], [-0.02, 4.23, 23.89], [-4.63, 3.28, 24.06], [-2.7, 3.89, 46.54], [-4.36, 1.71, 46.33], [-5.78, 3.88, 46.59], [-5.82, 1.71, 44.24], [-1.25, 3.89, 44.24], [-2.75, 1.71, 44.26], [-2.74, 3.89, 41.98], [-4.31, 1.71, 41.98], [-5.84, 3.89, 41.98], [-5.82, 1.71, 39.71], [-1.23, 3.89, 39.71], [-2.76, 1.71, 39.71], [-2.74, 3.89, 37.43], [-4.31, 1.71, 37.43], [-5.84, 3.89, 37.43], [-5.82, 1.71, 35.16], [-1.23, 3.89, 35.16], [-2.76, 1.71, 35.16], [-2.74, 3.89, 32.89], [-4.31, 1.71, 32.89], [-5.84, 3.89, 32.89], [-5.82, 1.72, 30.61], [-1.22, 3.89, 30.64], [-2.77, 1.71, 30.65], [-2.72, 3.87, 28.41], [-4.32, 1.7, 28.35], [-5.82, 3.92, 28.3], [-5.67, 1.96, 25.89], [-1.37, 3.93, 25.82], [-2.68, 1.68, 26.25]], "relaxed_positions_A": [[-1.54, 1.95, 7.4], [-3.08, 1.13, 7.17], [-3.08, 0.0, 8.64], [-1.54, 3.29, 8.67], [-1.54, 2.17, 10.24], [-3.08, 1.08, 10.22], [-3.08, 0.0, 11.76], [-1.54, 3.27, 11.76], [-1.54, 2.18, 13.3], [-3.08, 1.09, 13.3], [-3.08, 0.0, 14.84], [-1.54, 3.26, 14.84], [-1.54, 2.18, 16.37], [-3.08, 1.09, 16.37], [-3.08, 0.0, 17.91], [-1.54, 3.26, 17.91], [-1.54, 2.18, 19.45], [-3.08, 1.09, 19.45], [-3.08, 4.34, 20.99], [-1.54, 3.26, 21.0], [-1.55, 2.14, 22.54], [-3.09, 1.09, 22.53], [-3.09, 4.28, 24.02], [-1.54, 3.28, 23.97], [-4.62, 1.95, 7.4], [-0.0, 1.13, 7.17], [-0.0, 0.0, 8.64], [-4.62, 3.29, 8.67], [-4.62, 2.17, 10.24], [-0.0, 1.08, 10.22], [-0.0, 0.0, 11.76], [-4.62, 3.27, 11.76], [-4.61, 2.18, 13.3], [0.0, 1.09, 13.3], [-6.15, 0.0, 14.84], [-4.61, 3.26, 14.84], [-4.61, 2.18, 16.37], [-6.15, 1.09, 16.37], [-6.15, 0.0, 17.91], [-4.61, 3.26, 17.91], [-4.61, 2.17, 19.45], [-0.0, 1.09, 19.45], [-6.15, 4.34, 20.98], [-4.61, 3.26, 20.98], [-4.6, 2.2, 22.54], [-6.15, 1.13, 22.51], [-0.02, 4.25, 23.92], [-4.63, 3.27, 24.05], [-2.67, 3.91, 46.59], [-4.34, 1.73, 46.38], [-5.76, 3.9, 46.64], [-5.8, 1.73, 44.28], [-1.23, 3.9, 44.29], [-2.72, 1.73, 44.31], [-2.72, 3.91, 42.03], [-4.28, 1.73, 42.03], [-5.81, 3.91, 42.02], [-5.79, 1.73, 39.75], [-1.2, 3.91, 39.75], [-2.74, 1.73, 39.75], [-2.72, 3.91, 37.48], [-4.28, 1.73, 37.48], [-5.81, 3.91, 37.48], [-5.79, 1.73, 35.21], [-1.2, 3.91, 35.21], [-2.74, 1.73, 35.21], [-2.72, 3.91, 32.94], [-4.28, 1.73, 32.94], [-5.81, 3.91, 32.93], [-5.8, 1.74, 30.65], [-1.21, 3.91, 30.67], [-2.75, 1.73, 30.68], [-2.7, 3.89, 28.44], [-4.32, 1.73, 28.4], [-5.79, 3.94, 28.35], [-5.66, 2.02, 25.9], [-1.37, 3.96, 25.83], [-2.69, 1.7, 26.27]], "largest_force_eV_per_A": 0.017}, "run_times": ["structure search with the learned potential PET-MAD and D3 (78 atoms): 115 s on 16 vCPUs (AMD EPYC).", "r²SCAN+rVV10 potentials and edges of a bulk crystal in our DFT code, 2 runs (2 to 3 atoms): 6 to 7 s each on 16 vCPUs (Intel Xeon).", "HSE06 band edges of a bulk crystal in our DFT code, 2 runs (2 to 3 atoms): 7 to 8 s each on 16 vCPUs (AMD EPYC, Intel Xeon).", "r²SCAN+rVV10 relaxation of a slab in our DFT code, 3 runs (30 to 78 atoms): 25 to 171 s each on 16 vCPUs (AMD EPYC).", "r²SCAN+rVV10 single point of a slab in our DFT code, 3 runs (30 to 78 atoms): 13 to 86 s each on 16 vCPUs (AMD EPYC)."]}